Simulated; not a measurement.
{"property": "local vibrational modes of a defect", "host": "α-Al₂O₃", "formula": "Al2O3", "defect": "Ge on a site of Al paired with an interstitial H", "symbol": "Ge_Al–H_i", "charge": "-2", "space_group_of_the_host": "R-3c", "series": ["Local modes of an interstitial H paired with another defect, in α-Al₂O₃", "Local modes of Ge_Al–H_i in α-Al₂O₃, by charge", "Local modes of Ge_Al–H_i(-2) across hosts"], "method": "Every value is calculated by DFT, and not measured, in the plane-wave PAW program VASP 6.6.1, and is in the meta-GGA r²SCAN unless it's under another method's name. The cell has 80 sites, on the lattice of r²SCAN in our DFT code, with one mean-value k-point, a cutoff of 500 eV and the PAW files Al, Ge_d, H_GW and O_GW_new. Its charge has a uniform background, and its forces no correction for that. Each run began with a rough one in PBEsol, from neutral atoms, whose mismatch in charge can set off a BRMIX warning there. The form and spin that it starts from were the lowest at this charge in HSE06, in a search of many sites, shapes and spins in our DFT code, on an earlier build, in which this charge is stable for some Fermi levels. That leaves out states whose carrier spreads into the host's bands. Such a search misses a lower form in about 4% of cases. r²SCAN relaxed that start, and moved the light atom (H#1) by ±0.02 Å along three axes. The other force constants began as the perfect supercell's in r²SCAN, with guessed springs for new bonds. Those that a local mode needs were then calculated, by further moves along it, until at least 95% of it lay along calculated moves. That analysis is by our own code. To compare methods, the screened hybrid HSE06 and the GGAs PBEsol and RPBE were each set to relax the defect in that cell, and to move it there along the highest of those modes, up to three (only the highest of a degenerate set), allowing for a small change in their shape. As a check, r²SCAN did the same in a larger cell, of 190 sites. All keep that one lattice. Each method's own would change its values. A stretch's anharmonic levels solve Schrödinger's equation on r²SCAN's curve along that mode alone. That leaves out its coupling to bends, rotation and the neighbours' own motion, which matters most for H between two atoms or in a strong hydrogen bond. There is no dispersion term, spin–orbit coupling, temperature or zero-point expansion of the lattice.", "lab_check": "For modes of H, r²SCAN passed a check against 43 measured lines, mostly stretches, in Si, Ge, III–V and II–VI compounds and oxides. Taking the anharmonic fundamental where one is given, it was 3.3% off on average and 12% at worst, and its changes between defects in one host were 15% off, with the right sign in all 61 that were over 3%. Ten of those stretches have only a harmonic value, which was 5% too high on average. With the same anharmonic shifts, HSE06 was about 4% off (mostly too high), PBEsol 6% (mostly too low) and RPBE 3%. Over both H and heavier atoms, 45 isotope shifts were 4.6% off. Most of the measured lines were read in abstracts, reviews and tables, and no mode in a gap of the host's bands was among them.", "known_error": "In 95 defects in oxides, nitrides and other crystals with wide gaps, a cell of about twice this size changed local modes by 0.5% on average and 2.6% at most, but for one that relaxed otherwise. A 2×2×2 k-mesh changed those of about 120 defects by 0.2% on average and 3% at most. Harder PAW files at 950 eV changed 115 defects' modes by 0.5% on average and 7% at most. Moving every atom changed three defects' by at most 0.2%. A mode near a band's edge can count as local in one cell and not in another, and one can be missed if it's weakly localised, above all in a gap, or if it lies mostly on a displaced neighbour. Under 1,000 cm⁻¹ HSE06's values, which come from its forces, are now and then rough. ", "definitions": "A local mode here lies outside the perfect crystal's phonon bands (over 1% above their top, or in a gap and 2.5% clear of them), and has at least 30% of its kinetic energy on the light atoms and their neighbours. The defect's other atoms may have modes of their own, which are given apart, and only where they were calculated and lie over 2% above the bands. The point group is that of the atoms within about 3 Å of the defect, to 0.05 Å. Modes that it makes degenerate are given as one, at their mean, since the cell's shape and its k-points can split them, and can lower the point group too. Wavenumbers are harmonic unless they're called anharmonic, and are for each element's commonest isotope. Whether a mode shows in infrared absorption or Raman scattering isn't calculated. A light atom's force constants and own wavenumbers are with every other atom held, along its three principal axes, and aren't lines of a spectrum. Its quartiles are those of the wavenumbers among which its kinetic energy along that axis is shared once all atoms move. Inside the host's bands these are rough, since they rest mostly on the perfect crystal's force constants, and are no sharp lines. A small v is a vacancy.", "structure_in_r²SCAN": {"shape": "One H lies between the sites, with 1 Ge at 1.53 Å, 1 Al at 1.74 Å and 3 O at 2.06 to 2.07 Å. One Ge lies 0.46 Å from a 6-fold site of Al, with 1 H at 1.53 Å and 6 O at 2.03 to 2.54 Å. Those two atoms are 1.53 Å apart.", "point_group": "C3", "atoms_Å": {"H#1": "0.000 0.000 0.000", "Ge#2": "-0.006 -0.005 -1.530", "Al#3": "-0.005 -0.003 1.737"}, "largest_force_left_eV/Å": 0.006}, "electrons_in_r²SCAN": {"net_spin_μB": 0, "least_gap_within_one_spin_at_the_k_point_eV": 3.78, "energies_of_other_net_spins_above_it_unrelaxed_eV": {"2 μB": 3.53}}, "top_of_the_host's_phonon_bands_in_r²SCAN": "877 cm⁻¹, from the force constants of a perfect cell of 190 sites. Those lack the long-range field of the longest longitudinal optical waves, which may lie higher, or in a gap. Without that field a gap among the optical bands can also close, and a mode in it then isn't listed.", "local_modes": [{"r²SCAN_wavenumber_cm⁻¹": 2446, "degeneracy": 1, "lies": "179% above the host's phonon bands", "motion": "It mainly stretches Ge#2–H#1.", "shares_of_its_kinetic_energy": {"H#1": 0.99}, "moves_for_a_longest_of_1": {"H#1": "0.00 0.00 1.00"}, "changes_of_bonds_with_those_moves": {"H#1–Ge#2": 1.01, "H#1–Al#3": -1.0}, "direction_of_H#1's_move": "0° from the c axis", "isotopes_in_r²SCAN": [{"change": "D in place of H at H#1", "wavenumber_cm⁻¹": 1742, "shift_cm⁻¹": -704.2, "ratio_of_H's_to_D's": 1.404}], "anharmonic_in_r²SCAN": {"fundamental_cm⁻¹": "not given, as the stretch pulls on the neighbours too hard for one coordinate to describe it, which makes its harmonic value rough too", "change_in_Ge#2–H#1_in_Å_and_energy_in_eV": ["-0.298 1.328", "-0.149 0.279", "0.000 0.000", "0.149 0.226", "0.298 0.881", "0.447 2.069"]}, "by_method_cm⁻¹": {"r²SCAN": 2446, "HSE06": 2442, "PBEsol": 2335, "RPBE": 2341, "r²SCAN in the larger cell": 2444}, "methods'_range_as_%_of_their_mean": 4.7}, {"r²SCAN_wavenumber_cm⁻¹": 1220, "degeneracy": 2, "split_in_this_cell_into_cm⁻¹": [1222, 1217], "lies": "39% above the host's phonon bands", "motion": "H#1 moves across its bonds to Ge#2 and Al#3: a bend, or wag.", "shares_of_its_kinetic_energy": {"H#1": 0.93}, "isotopes_in_r²SCAN": [{"change": "D in place of H at H#1", "wavenumber_cm⁻¹": 899, "shift_cm⁻¹": -321.0, "ratio_of_H's_to_D's": 1.357}], "by_method_cm⁻¹": {"r²SCAN": 1222, "HSE06": 1188, "PBEsol": 1144, "RPBE": 1179, "r²SCAN in the larger cell": 1200}, "methods'_range_as_%_of_their_mean": 6.6}], "light_atoms_in_r²SCAN": [{"atom": "H#1", "neighbours_Å": {"Ge#2": 1.53, "Al#3": 1.737}, "angle_between_them_°": 180, "principal_axes": [{"axis": "0.00 0.00 1.00", "force_constant_eV/Å²": 21.9, "own_wavenumber_cm⁻¹": 2431, "quartiles_cm⁻¹": [2450, 2450, 2450]}, {"axis": "0.97 -0.23 0.00", "force_constant_eV/Å²": 5.22, "own_wavenumber_cm⁻¹": 1187, "quartiles_cm⁻¹": [1220, 1220, 1220]}, {"axis": "0.23 0.97 0.00", "force_constant_eV/Å²": 5.18, "own_wavenumber_cm⁻¹": 1182, "quartiles_cm⁻¹": [1220, 1220, 1220]}], "harmonic_zero_point_energy_saved_by_D_meV": 86}], "bonds_by_method_Å": {"H#1–Ge#2": {"r²SCAN": 1.53, "HSE06": 1.529, "PBEsol": 1.557, "RPBE": 1.557, "r²SCAN in the larger cell": 1.536}}, "host_crystal": {"primitive_cell_Å": ["-4.7596 0.0000 0.0000", "2.3798 -4.1219 0.0000", "-2.3798 1.3740 4.3321"], "supercell_matrices": {"80 sites": [[-2, -2, 0], [-2, 0, 0], [0, 0, -2]]}}, "run_times": ["r²SCAN relaxation, force constants and local modes, in VASP, in the small cell (81 atoms): 1,266 s on 16 vCPUs (AMD EPYC).", "HSE06 relaxation and displacements, in VASP, in the small cell (81 atoms): 1,429 s on 16 vCPUs (AMD EPYC).", "PBEsol relaxation and displacements, in VASP, in the small cell (81 atoms): 261 s on 16 vCPUs (Intel Xeon).", "RPBE relaxation and displacements, in VASP, in the small cell (81 atoms): 193 s on 16 vCPUs (AMD EPYC).", "r²SCAN relaxation and displacements, in VASP, in the main cell (191 atoms): 2,394 s on 16 vCPUs (AMD EPYC).", "r²SCAN single point at another spin, in VASP, in the small cell (81 atoms): 120 s on 16 vCPUs (Intel Xeon)."]}